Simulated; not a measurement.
{"formula": "Sr3Pt2O6", "space_group": "C2/c", "property": "orbital make-up of the electronic states", "method": {"name": "r²SCAN, with Löwdin's projections of the states", "program": "our DFT code", "known_error": "In our tests on 61 crystals, our DFT code and VASP agreed within 0.05 eV on a centre and 1 point on a share nine times in ten, but another choice of orbitals often changes a share by 10 to 60% of itself, and typically moves a centre by 0.1 eV, or by 0.3 for an early metal's d and 0.7 for a metal's p."}, "notes": ["Our DFT code projects the states on free atoms' orbitals, made orthogonal by Löwdin's method, and our own script averages over energy, so counts and shares are approximate.", "A shell's centre is the mean energy of the middle 80% of its filled states, over all its element's atoms, and its marks are the means around their 10% and 90% points. Its count includes its share of the bonds, so a formally empty shell has one too.", "What a shell has below the lowest energy that is counted, as in the 2s bands of N, O and F, is left out, so its count can be short.", "Energies are from the valence-band top, and states are counted down to −12 eV. A shell may have gaps between its marks, so its centre is a mean and needn't be a level. Weight in a distant band can pull a mark far out, and the centre too.", "The shares of the highest filled and the lowest empty state are means over any states that are degenerate with them. Those within 0.3 eV can differ, since a flatter band nearby can outweigh that state.", "The rest of the states lies in shells that aren't named, such as most elements' outer s, or in no orbital, as between the atoms. Most metals' empty p shells aren't projected on, so their neighbours' counts and shares take in part of that weight.", "The empty d shell of Sr is projected on for the shares, and not for the counts.", "The d shell of Sr is wide enough to take in part of the neighbours' states, so its weight in the filled states can be too high.", "These states are calculated without spin–orbit coupling, which would split Pt 5d.", "The remaining notes are on the crystal's structure and ground state.", "In our tests on compounds of Rh, Ir, Pd, Pt or Au with oxygen or a halogen, the gap in r²SCAN was typically 30 to 50% narrower than HSE06's, which may itself be too wide."], "values": {"filled_shells": {"Pt 5d": {"electrons_per_atom": 8.0, "centre_eV": -3.19, "lower_mark_eV": -6.4, "upper_mark_eV": -0.6}, "O 2p": {"electrons_per_atom": 5.1, "centre_eV": -3.38, "lower_mark_eV": -6.2, "upper_mark_eV": -0.9}}, "shares_within_0.3_eV_of_the_valence_band_top_percent": {"O 2p": 47, "Pt 5d": 47, "Sr 4d": 3, "the rest": 2}, "shares_within_0.3_eV_of_the_conduction_band_bottom_percent": {"Pt 5d": 48, "O 2p": 35, "Sr 4d": 5, "the rest": 11}, "shares_of_the_highest_filled_state_percent": {"Pt 5d": 48, "O 2p": 48, "Sr 4d": 3, "the rest": 2}, "shares_of_the_lowest_empty_state_percent": {"Pt 5d": 49, "O 2p": 33, "Sr 4d": 5, "the rest": 13}}, "structure": {"cell": {"a": 9.511, "b": 9.869, "c": 6.77, "beta": 90.96}, "sites": [["Sr", "4e", 0, 0.5913, 0.25], ["Sr", "8f", 0.1826, 0.075, 0.6258], ["Pt", "4c", 0.25, 0.25, 0], ["Pt", "4e", 0, 0.1804, 0.25], ["O", "8f", 0.054, 0.1737, 0.9585], ["O", "8f", 0.1574, 0.4324, 0.0636], ["O", "8f", 0.2148, 0.1849, 0.28]], "relaxed_in": "r²SCAN", "starting_structure": "a guess, made by putting other elements into another crystal's structure, and relaxing or resizing it with learned potentials"}, "ground_state": {"method": "r²SCAN", "program": "our DFT code", "energy_above_hull_meV_per_atom": 0, "magnetic_order": "none"}, "run_times": {"this_property": ["Our DFT code, r²SCAN single point with density of states, 2 runs (22 atoms, 4×4×4 k-mesh, 8×8×8 k-mesh for the density of states): 42 to 45 s each on 16 vCPUs (AMD EPYC).", "Of these, the runs added for the analysis of the shells (methods run: r²SCAN) used 12 vCPU-minutes.", "Of these, the runs added for the analysis of the band edges (methods run: r²SCAN) used 11 vCPU-minutes.", "A calculation may also rest on runs that weren't added for it."]}}